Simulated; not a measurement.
{"material": "Pm-3m RbHgF₃(110) on I-42d AgInTe₂(110)", "family": "junctions of semiconductors and insulators", "design": {"substrate": "AgInTe2", "film": "RbHgF3", "fit": 1}, "method": "One abrupt interface between two stoichiometric slabs in vacuum, at 0 K, with the film strained to the substrate. Indices are on the axes of each space group's standard setting. Each crystal was relaxed beforehand in r²SCAN+rVV10 in VASP. The learned potential PET-MAD ranked its faces and endings, and with D3 chose the arrangement, and but for magnetic metals and some other magnets set the film's thinning and inner displacements and each slab's far face, which DFT holds as they are. r²SCAN+rVV10 in our DFT code (PAW, 480 eV, dipole correction) relaxed up to 6 Å on each side of the interface, and the same atoms of each slab alone, for up to three pairs of endings. The values are those of the pair with the highest work of separation less the cost of its two cuts, which is the potential's less what the bare slabs gain in DFT. Band edges are those of the unstrained bulk crystals in HSE06, plus any spin–orbit shift from r²SCAN in VASP, lined up by the atoms' potentials in each slab's middle, and followed to the interface along any field there.", "check_against_measurements": {"summary": "The valence offsets were compared with published measurements on 103 pairs, whatever face was measured, and the conduction offsets on 40, many of them derived from measured gaps. They were 0.91 and 0.93 eV off (root mean square). Half of the valence offsets were within 0.38 eV, but 19 missed by over 1 eV, and the worst by 3.9 eV. Sorted afterwards, those with a face that is said to be made neutral by a partly filled plane, or with a warning of a field, did no better than predicting no change, and those with a gap of over 6 eV were about 1.2 eV off. The work and the dipole are unchecked. About a fifth of the library was added after this comparison: most of its magnets, ordered alloys and semimetals, every crystal of over 24 atoms, and those with Pr, Nd or a noble gas.", "properties": {"valence offset": {"bar": "missed, with a mean error in a change of 0.92 eV, against a bar of 0.35 and 1.76 for predicting no change", "least_change_taken_as_resolved": "0.95 eV"}, "conduction offset": {"bar": "missed, with a mean error in a change of 0.70 eV, against a bar of 0.35 and 1.42 for predicting no change", "least_change_taken_as_resolved": "0.95 eV"}}}, "known_limit": "Our DFT code often warns that a k-mesh, which is shifted off Γ, lacks the crystal's symmetry. For 107 bulk crystals with that warning, the HSE06 gaps were within 0.1 eV of VASP's. Its effect on the slabs is untested.", "warnings": ["Nothing tests how far the two crystals would react in time, or whether this interface could be grown. Other faces, endings or oxygen contents can give very different values."], "caution": "Some of these results are doubtful; see the notes after them.", "substrate": {"formula": "AgInTe2", "space_group": "I-42d", "lattice_lengths_A": [6.496, 6.496, 12.691], "face": "(110)", "cells_in_the_ending": 1, "outer_planes_before_relaxing": "AgInTe₂, AgInTe₂ at 2.3 Å", "on_the_relaxed_bare_face": "each element's outermost atom lies at a depth of 0.0 Å for Te, 1.2 Å for In and 1.2 Å for Ag", "hse06_gap_eV": 0.8, "r2scan_rvv10_gap_without_spin_orbit_coupling_eV": 0.55, "spin_orbit_coupling_included": true, "bare_ionisation_energy_eV": 5.24, "bare_electron_affinity_eV": 4.44}, "film": {"formula": "RbHgF3", "space_group": "Pm-3m", "lattice_lengths_A": [4.53, 4.53, 4.53], "face": "(110)", "cells_in_the_ending": 1, "outer_planes_before_relaxing": "F, RbHgF at 1.6 Å (the cut goes through a plane of F₂, and leaves it partly filled, with F)", "on_the_relaxed_bare_face": "each element's outermost atom lies at a depth of 0.0 Å for F, 1.1 Å for Hg and 1.2 Å for Rb", "note": "The lattice lengths are the unstrained crystal's, and the bare levels the strained film's.", "hse06_gap_eV": 2.22, "r2scan_rvv10_gap_without_spin_orbit_coupling_eV": 1.08, "spin_orbit_coupling_included": true, "bare_ionisation_energy_eV": 7.3, "bare_electron_affinity_eV": 5.07}, "fit": "2 cells of RbHgF₃(110) on 1 of AgInTe₂(110), with [1-1-1] along [1-11], in 58.3 Å² and 110 atoms; the film is strained by +1.4% and −0.9% in the plane and +0.1% along its normal", "values": {"valence_offset_eV": -1.92, "conduction_offset_eV": -0.5, "work_of_separation_J_per_m2": 1.02, "shortest_distance_across_A": 2.06, "interface_dipole_eV": 0.13, "alignment": "staggered (type II), with the lower conduction edge in RbHgF₃ and the higher valence edge in AgInTe₂"}, "standard_errors": {"valence_offset_eV": 0.2, "conduction_offset_eV": 0.2, "interface_dipole_eV": 0.2}, "definitions": {"valence_offset_eV": "The film's valence edge less the substrate's.", "conduction_offset_eV": "The film's conduction edge less the substrate's.", "work_of_separation_J_per_m2": "The energy to part the interface into two relaxed slabs, with the film still strained.", "shortest_distance_across_A": "The shortest distance between an atom of the substrate and one of the film.", "interface_dipole_eV": "How far joining raises the film's levels against the substrate's, from where a common vacuum level puts them.", "standard_errors": "Rough allowances for tied endings, a field in a slab, charge in r²SCAN's bands or a semimetal's gap on the k-mesh. They aren't statistical, and leave out the method's own error."}, "search": ["the learned potential PET-MAD, with D3's dispersion, relaxed 32 placings, and has a work of separation of 1.00 J/m² for this one", "AgInTe₂ ends, before relaxing and in one cell of its face, in AgInTe₂, AgInTe₂ at 2.3 Å", "RbHgF₃ ends, before relaxing and in one cell of its face, in F, RbHgF at 1.6 Å (the cut goes through a plane of F₂, and leaves it partly filled, with F)"], "other_endings": [], "bonding": "shortest distance across 2.06 Å (F–In, the film's atom first); contacts within 1.17 times their covalent radii and 0.7 Å of both atoms' shortest: F–In 5.1 per nm² at 2.06–2.18 Å, Hg–Te 3.4 per nm² at 2.64–2.65 Å, Hg–Ag 1.7 per nm² at 3.24 Å", "structure": {"cell_A": [[7.834, 0.0, 0.0], [-2.446, 7.442, 0.0], [0.0, 0.0, 57.6]], "symbols": "Te Ag In Te Te Ag In Te Te Ag In Te Te Ag In Te Te Ag In Te Te Ag In Te Te Ag In Te Te Ag In Te Te Ag In Te Te Ag In Te F Rb Hg F F F Rb Hg F F F Rb Hg F F F Rb Hg F F F Rb Hg F F F Rb Hg F F F Rb Hg F F F Rb Hg F F F Rb Hg F F F Rb Hg F F F Rb Hg F F F Rb Hg F F F Rb Hg F F F Rb Hg F F", "substrate_atoms": 40, "positions_from_the_learned_potential_A": [[3.86, 2.85, 7.42], [3.36, 0.16, 8.17], [6.21, 4.16, 8.12], [-1.25, 6.55, 6.92], [2.86, 6.51, 9.75], [-2.17, 7.15, 9.44], [2.59, 3.72, 9.74], [0.02, 2.61, 9.75], [-1.17, 6.5, 11.98], [-1.22, 3.72, 12.0], [3.92, 0.0, 12.0], [3.99, 2.81, 12.02], [0.07, 2.81, 14.27], [2.69, 3.72, 14.29], [0.0, 0.0, 14.29], [2.74, 6.5, 14.31], [3.97, 2.77, 16.57], [3.92, 0.0, 16.59], [-1.22, 3.72, 16.59], [-1.15, 6.53, 16.61], [2.77, 6.53, 18.87], [0.0, 0.0, 18.89], [2.69, 3.72, 18.89], [0.05, 2.77, 18.91], [-1.17, 6.5, 21.16], [-1.22, 3.72, 21.18], [3.92, 0.0, 21.18], [3.99, 2.81, 21.2], [0.07, 2.81, 23.46], [2.69, 3.72, 23.48], [0.0, 0.0, 23.48], [2.74, 6.5, 23.5], [3.99, 2.87, 25.72], [4.01, 0.17, 25.72], [6.6, 3.75, 25.83], [-1.16, 6.55, 25.82], [2.02, 6.21, 28.09], [4.37, 7.36, 27.32], [3.24, 3.66, 28.32], [0.35, 2.35, 27.69], [1.78, 1.95, 50.68], [-1.09, 6.87, 49.42], [0.38, 2.97, 49.55], [1.65, 4.89, 49.06], [-1.19, 4.11, 48.67], [1.64, 2.05, 47.68], [1.98, 4.64, 46.25], [5.87, 4.67, 46.5], [-0.52, 6.46, 46.38], [1.86, 1.9, 44.86], [-0.71, 3.76, 44.86], [-0.65, 6.55, 43.26], [0.57, 2.83, 43.26], [1.92, 4.69, 43.26], [-0.71, 3.76, 41.66], [1.86, 1.9, 41.66], [1.92, 4.69, 40.06], [5.84, 4.69, 40.06], [-0.65, 6.55, 40.06], [1.86, 1.9, 38.45], [-0.71, 3.76, 38.45], [-0.65, 6.55, 36.85], [0.57, 2.83, 36.85], [1.92, 4.69, 36.85], [-0.71, 3.76, 35.25], [1.86, 1.9, 35.25], [1.95, 4.66, 33.69], [5.86, 4.69, 33.65], [-0.76, 6.61, 33.73], [1.68, 1.94, 32.11], [-0.51, 4.06, 31.91], [-0.79, 6.69, 30.81], [0.46, 2.75, 30.33], [2.56, 4.01, 30.34], [3.34, 1.73, 29.03], [4.47, 5.68, 50.68], [4.05, 3.15, 49.42], [3.07, 6.69, 49.55], [6.79, 1.17, 49.06], [3.95, 0.38, 48.67], [4.33, 5.77, 47.68], [7.12, 0.92, 46.25], [3.17, 0.95, 46.5], [4.62, 2.74, 46.38], [4.55, 5.62, 44.86], [4.43, 0.04, 44.86], [4.49, 2.83, 43.26], [3.27, 6.55, 43.26], [7.06, 0.97, 43.26], [4.43, 0.04, 41.66], [4.55, 5.62, 41.66], [7.06, 0.97, 40.06], [3.14, 0.97, 40.06], [4.49, 2.83, 40.06], [4.55, 5.62, 38.45], [4.43, 0.04, 38.45], [4.49, 2.83, 36.85], [3.27, 6.55, 36.85], [7.06, 0.97, 36.85], [4.43, 0.04, 35.25], [4.55, 5.62, 35.25], [7.11, 0.91, 33.94], [3.12, 0.97, 33.64], [4.56, 2.8, 33.84], [4.49, 5.56, 32.01], [1.79, 7.25, 32.02], [4.83, 2.61, 31.12], [3.35, 6.58, 30.36], [7.06, 0.84, 31.15], [5.09, 4.36, 28.94]], "relaxed_positions_A": [[3.86, 2.85, 7.42], [3.36, 0.16, 8.17], [6.21, 4.16, 8.12], [-1.25, 6.55, 6.92], [2.86, 6.51, 9.75], [-2.17, 7.15, 9.44], [2.59, 3.72, 9.74], [0.02, 2.61, 9.75], [-1.17, 6.5, 11.98], [-1.22, 3.72, 12.0], [3.92, 0.0, 12.0], [3.99, 2.81, 12.02], [0.07, 2.81, 14.27], [2.69, 3.72, 14.29], [0.0, 0.0, 14.29], [2.74, 6.5, 14.31], [3.97, 2.77, 16.57], [3.92, 0.0, 16.59], [-1.22, 3.72, 16.59], [-1.15, 6.53, 16.61], [2.77, 6.53, 18.87], [0.0, 0.0, 18.89], [2.69, 3.72, 18.89], [0.05, 2.77, 18.91], [-1.17, 6.5, 21.16], [-1.22, 3.72, 21.18], [3.92, 0.0, 21.18], [3.99, 2.81, 21.2], [0.07, 2.81, 23.46], [2.69, 3.72, 23.48], [0.0, 0.0, 23.48], [2.74, 6.5, 23.5], [3.96, 2.85, 25.74], [4.04, 0.13, 25.74], [6.58, 3.72, 25.82], [-1.17, 6.52, 25.83], [1.96, 6.2, 28.12], [4.33, 7.3, 27.27], [3.2, 3.65, 28.34], [0.31, 2.3, 27.71], [1.8, 1.98, 50.62], [-1.07, 6.89, 49.37], [0.4, 2.99, 49.49], [1.66, 4.91, 49.0], [-1.17, 4.13, 48.61], [1.66, 2.07, 47.63], [2.0, 4.66, 46.2], [5.88, 4.69, 46.45], [-0.5, 6.48, 46.32], [1.88, 1.92, 44.81], [-0.69, 3.78, 44.81], [-0.63, 6.57, 43.21], [0.59, 2.85, 43.21], [1.94, 4.71, 43.21], [-0.69, 3.78, 41.6], [1.88, 1.92, 41.6], [1.94, 4.71, 40.0], [5.85, 4.71, 40.0], [-0.63, 6.57, 40.0], [1.88, 1.92, 38.4], [-0.69, 3.78, 38.4], [-0.63, 6.57, 36.8], [0.59, 2.85, 36.8], [1.94, 4.71, 36.8], [-0.69, 3.78, 35.19], [1.88, 1.92, 35.19], [1.98, 4.69, 33.56], [5.87, 4.71, 33.59], [-0.74, 6.62, 33.75], [1.65, 1.97, 32.13], [-0.47, 4.09, 31.91], [-0.77, 6.76, 30.77], [0.47, 2.79, 30.31], [2.57, 4.04, 30.39], [3.3, 1.74, 29.11], [4.49, 5.7, 50.62], [4.07, 3.17, 49.37], [3.09, 6.71, 49.49], [6.8, 1.19, 49.0], [3.97, 0.41, 48.61], [4.35, 5.79, 47.63], [7.14, 0.94, 46.2], [3.19, 0.97, 46.45], [4.64, 2.76, 46.32], [4.57, 5.64, 44.81], [4.45, 0.06, 44.81], [4.51, 2.85, 43.21], [3.28, 6.57, 43.21], [7.08, 0.99, 43.21], [4.45, 0.06, 41.6], [4.57, 5.64, 41.6], [7.08, 0.99, 40.0], [3.16, 0.99, 40.0], [4.51, 2.85, 40.0], [4.57, 5.64, 38.4], [4.45, 0.06, 38.4], [4.51, 2.85, 36.8], [3.28, 6.57, 36.8], [7.08, 0.99, 36.8], [4.45, 0.06, 35.19], [4.57, 5.64, 35.19], [7.15, 0.92, 33.9], [3.14, 0.99, 33.59], [4.57, 2.82, 33.83], [4.53, 5.59, 31.98], [1.8, 7.27, 32.02], [4.87, 2.63, 31.1], [3.39, 6.63, 30.3], [7.07, 0.84, 31.16], [5.06, 4.34, 28.94]], "largest_force_eV_per_A": 0.064}, "notes_on_the_results": {"warnings": ["RbHgF₃'s bare levels, and so the dipole, are those of its partly filled plane, and may be far from a real surface's. So may the line-up, where the crystals hardly bond.", "In r²SCAN's narrower gaps the two crystals' bands overlap, so charge that passes between them may make the offsets too small.", "The joined cell has rearranged, moving an atom of Ag in AgInTe₂ by 1.3 Å and an atom of F in RbHgF₃ by 1.5 Å, and another search could end elsewhere.", "The crystals have begun to react or mix, and the values include that. These atoms have lost at least half of their shortest bonds to their own crystal, and are bonded to the other: 2 F of RbHgF₃ (from Hg to In)."]}, "run_times": ["structure search with the learned potential PET-MAD and D3 (110 atoms): 333 s on 16 vCPUs (AMD EPYC).", "r²SCAN+rVV10 potentials and edges of a bulk crystal in our DFT code, 2 runs (5 to 8 atoms): 4 to 6 s each on 16 vCPUs (AMD EPYC).", "HSE06 band edges of a bulk crystal in our DFT code, 2 runs (5 to 8 atoms): 5 to 16 s each on 16 vCPUs (AMD EPYC).", "r²SCAN+rVV10 relaxation of a slab in our DFT code, 3 runs (40 to 110 atoms): 36 to 162 s each on 16 vCPUs (AMD EPYC, Intel Xeon).", "r²SCAN+rVV10 single point of a slab in our DFT code, 3 runs (40 to 110 atoms): 39 to 258 s each on 16 vCPUs (AMD EPYC, Intel Xeon)."]}